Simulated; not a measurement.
{"material": "P-4m2 InGaSb₂(100) [zincblende (110)] on Pnma MoO₃(100)", "family": "junctions of semiconductors and insulators", "design": {"substrate": "MoO3", "film": "InGaSb2", "fit": 1}, "method": "One abrupt interface between two stoichiometric slabs in vacuum, at 0 K, with the film strained to the substrate. Indices are on the axes of each space group's standard setting. Each crystal was relaxed beforehand in r²SCAN+rVV10 in VASP. The learned potential PET-MAD ranked its faces and endings, and with D3 chose the arrangement, and but for magnetic metals and some other magnets set the film's thinning and inner displacements and each slab's far face, which DFT holds as they are. r²SCAN+rVV10 in our DFT code (PAW, 480 eV, dipole correction) relaxed up to 6 Å on each side of the interface, and the same atoms of each slab alone, for up to three pairs of endings. The values are those of the pair with the highest work of separation less the cost of its two cuts, which is the potential's less what the bare slabs gain in DFT. Band edges are those of the unstrained bulk crystals in HSE06, plus any spin–orbit shift from r²SCAN in VASP, lined up by the atoms' potentials in each slab's middle, and followed to the interface along any field there.", "check_against_measurements": {"summary": "The valence offsets were compared with published measurements on 103 pairs, whatever face was measured, and the conduction offsets on 40, many of them derived from measured gaps. They were 0.91 and 0.93 eV off (root mean square). Half of the valence offsets were within 0.38 eV, but 19 missed by over 1 eV, and the worst by 3.9 eV. Sorted afterwards, those with a face that is said to be made neutral by a partly filled plane, or with a warning of a field, did no better than predicting no change, and those with a gap of over 6 eV were about 1.2 eV off. The work and the dipole are unchecked. About a fifth of the library was added after this comparison: most of its magnets, ordered alloys and semimetals, every crystal of over 24 atoms, and those with Pr, Nd or a noble gas.", "properties": {"valence offset": {"bar": "missed, with a mean error in a change of 0.92 eV, against a bar of 0.35 and 1.76 for predicting no change", "least_change_taken_as_resolved": "0.95 eV"}, "conduction offset": {"bar": "missed, with a mean error in a change of 0.70 eV, against a bar of 0.35 and 1.42 for predicting no change", "least_change_taken_as_resolved": "0.95 eV"}}}, "warnings": ["Under this face, InGaSb₂'s ordered cell has planes with unlike shares of In and Ga, where a random alloy's are alike. So its bare levels and the values belong to this ordering and ending, and needn't be the alloy's.", "InGaSb₂ is a small ordered cell, which stands for a crystal whose mixed atoms are usually disordered. Its gap and band edges may differ from a random one's by a few tenths of an eV.", "Nothing tests how far the two crystals would react in time, or whether this interface could be grown. Other faces, endings or oxygen contents can give very different values."], "caution": "Some of these results are doubtful; see the notes after them.", "substrate": {"formula": "MoO3", "space_group": "Pnma", "lattice_lengths_A": [13.616, 3.687, 3.901], "face": "(100)", "cells_in_the_ending": 1, "outer_planes_before_relaxing": "O, MoO at 1.8 Å, O at 2.2 Å", "on_the_relaxed_bare_face": "each element's outermost atom lies at a depth of 0.0 Å for O and 1.7 Å for Mo", "hse06_gap_eV": 3.2, "r2scan_rvv10_gap_without_spin_orbit_coupling_eV": 2.25, "spin_orbit_coupling_included": true, "bare_ionisation_energy_eV": 9.58, "bare_electron_affinity_eV": 6.37}, "film": {"formula": "InGaSb2", "space_group": "P-4m2", "lattice_lengths_A": [4.445, 4.445, 6.388], "face": "(100)", "cells_in_the_ending": 1, "outer_planes_before_relaxing": "GaSb, InSb at 2.2 Å", "on_the_relaxed_bare_face": "each element's outermost atom lies at a depth of 0.0 Å for Sb, 0.9 Å for Ga and 2.4 Å for In", "note": "The lattice lengths are the unstrained crystal's, and the bare levels the strained film's.", "hse06_gap_eV": 0.11, "r2scan_rvv10_gap_without_spin_orbit_coupling_eV": 0.06, "spin_orbit_coupling_included": true, "bare_ionisation_energy_eV": 4.6, "bare_electron_affinity_eV": 4.49}, "fit": "3 cells of InGaSb₂(100) on 6 of MoO₃(100), with [011] along [001], in 86.3 Å² and 204 atoms; the film is strained by +1.5% and −0.2% in the plane and −0.2% along its normal", "values": {"valence_offset_eV": 2.53, "conduction_offset_eV": -0.56, "work_of_separation_J_per_m2": 0.36, "shortest_distance_across_A": 1.85, "interface_dipole_eV": -2.44, "alignment": "straddling (type I), with the lower conduction edge in InGaSb₂ and the higher valence edge in InGaSb₂"}, "standard_errors": {}, "definitions": {"valence_offset_eV": "The film's valence edge less the substrate's.", "conduction_offset_eV": "The film's conduction edge less the substrate's.", "work_of_separation_J_per_m2": "The energy to part the interface into two relaxed slabs, with the film still strained.", "shortest_distance_across_A": "The shortest distance between an atom of the substrate and one of the film.", "interface_dipole_eV": "How far joining raises the film's levels against the substrate's, from where a common vacuum level puts them."}, "search": ["the learned potential PET-MAD, with D3's dispersion, relaxed 32 placings of 2 pairs of endings, and has a work of separation of 0.45 J/m² for this one", "MoO₃ ends, before relaxing and in one cell of its face, in O, MoO at 1.8 Å, O at 2.2 Å", "InGaSb₂ ends, before relaxing and in one cell of its face, in GaSb, InSb at 2.2 Å", "InGaSb₂'s indices are on its ordered cell's axes, and its (100) is the (110) face of its parent zincblende"], "other_endings": ["in the same DFT with InGaSb₂ ending in InSb, GaSb at 2.2 Å, which ranks 0.04 J/m² behind: valence offset +3.07 eV, conduction offset −0.02 eV, dipole −2.05 eV and work of separation 0.32 J/m², with a bare ionisation energy of 4.46 eV for InGaSb₂ and Sb–O nearest across (its joined cell's furthest atom, of In, moved 0.59 Å; less sure, for charge in r²SCAN's own bands)"], "bonding": "shortest distance across 1.85 Å (Ga–O, the film's atom first); contacts within 1.17 times their covalent radii and 0.7 Å of both atoms' shortest: Ga–O 3.5 per nm² at 1.85–1.93 Å, Sb–O 2.3 per nm² at 1.99–2.03 Å", "structure": {"cell_A": [[0.0, 7.803, 0.0], [-11.061, 0.0, 0.0], [0.0, 0.0, 56.0]], "symbols": "O Mo O O O O Mo O O Mo O O O O Mo O O Mo O O O O Mo O O Mo O O O O Mo O O Mo O O O O Mo O O Mo O O O O Mo O O Mo O O O O Mo O O Mo O O O O Mo O O Mo O O O O Mo O O Mo O O O O Mo O O Mo O O O O Mo O O Mo O O O O Mo O O Mo O O O O Mo O O Mo O O O O Mo O O Mo O O O O Mo O O Mo O O O O Mo O O Mo O O O O Mo O O Mo O O O O Mo O In Sb Ga Sb In Sb Ga Sb In Sb Ga Sb In Sb Ga Sb In Sb Ga Sb In Sb Ga Sb In Sb Ga Sb In Sb Ga Sb In Sb Ga Sb In Sb Ga Sb In Sb Ga Sb In Sb Ga Sb In Sb Ga Sb In Sb Ga Sb In Sb Ga Sb", "substrate_atoms": 144, "positions_from_the_learned_potential_A": [[-6.45, 0.11, 7.17], [-6.45, 0.28, 8.83], [-6.46, 2.02, 9.04], [-4.61, 7.79, 9.37], [-6.46, 3.9, 11.2], [-4.61, 1.88, 11.5], [-4.61, 3.61, 11.73], [-4.61, 3.77, 13.4], [-6.45, 1.82, 13.99], [-6.45, 1.65, 15.66], [-6.45, 3.82, 15.88], [-4.61, 1.95, 16.19], [-6.45, 1.95, 18.01], [-4.61, 0.08, 18.32], [-4.61, 2.25, 18.54], [-4.61, 2.08, 20.2], [-6.45, 0.13, 20.8], [-6.42, 0.27, 22.45], [-6.44, 2.02, 22.71], [-4.58, 7.79, 23.07], [-6.48, 3.97, 24.88], [-4.67, 1.82, 25.19], [-4.64, 3.54, 25.26], [-4.71, 3.65, 27.08], [-6.45, 4.01, 7.17], [-6.45, 4.18, 8.83], [-6.46, 5.92, 9.04], [-4.61, 3.89, 9.37], [-6.46, 0.0, 11.2], [-4.61, 5.78, 11.5], [-4.61, 7.51, 11.73], [-4.61, 7.67, 13.4], [-6.45, 5.72, 13.99], [-6.45, 5.55, 15.66], [-6.45, 7.72, 15.88], [-4.61, 5.85, 16.19], [-6.45, 5.85, 18.01], [-4.61, 3.98, 18.32], [-4.61, 6.15, 18.54], [-4.61, 5.99, 20.2], [-6.45, 4.04, 20.8], [-6.46, 4.19, 22.45], [-6.4, 5.93, 22.69], [-4.58, 3.89, 23.14], [-6.4, 7.76, 24.84], [-4.57, 5.74, 25.25], [-4.61, 7.47, 25.43], [-4.69, 7.54, 27.22], [-2.77, 0.11, 7.17], [-2.77, 0.28, 8.83], [-2.77, 2.02, 9.04], [-0.93, 7.79, 9.37], [-2.77, 3.9, 11.2], [-0.93, 1.88, 11.5], [-0.92, 3.61, 11.73], [-0.92, 3.77, 13.4], [-2.77, 1.82, 13.99], [-2.77, 1.65, 15.66], [-2.77, 3.82, 15.88], [-0.92, 1.95, 16.19], [-2.77, 1.95, 18.01], [-0.92, 0.08, 18.32], [-0.92, 2.25, 18.54], [-0.92, 2.08, 20.2], [-2.77, 0.13, 20.8], [-2.79, 0.29, 22.45], [-2.78, 2.03, 22.71], [-0.95, 0.05, 23.13], [-2.76, 3.84, 25.09], [-0.86, 1.93, 25.33], [-0.89, 3.68, 25.31], [-0.7, 4.03, 27.07], [-2.77, 4.01, 7.17], [-2.77, 4.18, 8.83], [-2.77, 5.92, 9.04], [-0.93, 3.89, 9.37], [-2.77, 0.0, 11.2], [-0.93, 5.78, 11.5], [-0.92, 7.51, 11.73], [-0.92, 7.67, 13.4], [-2.77, 5.72, 13.99], [-2.77, 5.55, 15.66], [-2.77, 7.72, 15.88], [-0.92, 5.85, 16.19], [-2.77, 5.85, 18.01], [-0.92, 3.98, 18.32], [-0.92, 6.15, 18.54], [-0.92, 5.99, 20.2], [-2.77, 4.04, 20.8], [-2.76, 4.18, 22.45], [-2.75, 5.92, 22.73], [-0.95, 3.89, 23.12], [-2.8, 0.04, 25.04], [-0.95, 5.82, 25.13], [-0.91, 7.55, 25.28], [-0.8, 7.7, 27.1], [-10.14, 0.11, 7.17], [-10.14, 0.28, 8.83], [-10.14, 2.02, 9.04], [-8.3, 7.79, 9.37], [-10.14, 3.9, 11.2], [-8.3, 1.88, 11.5], [-8.3, 3.61, 11.73], [-8.3, 3.77, 13.4], [-10.14, 1.82, 13.99], [-10.14, 1.65, 15.66], [-10.14, 3.82, 15.88], [-8.3, 1.95, 16.19], [-10.14, 1.95, 18.01], [-8.3, 0.08, 18.32], [-8.3, 2.25, 18.54], [-8.3, 2.08, 20.2], [-10.14, 0.13, 20.8], [-10.14, 0.29, 22.45], [-10.13, 2.03, 22.69], [-8.29, 7.75, 23.06], [-10.12, 3.98, 24.78], [-8.27, 1.92, 24.83], [-8.32, 3.6, 25.3], [-8.44, 3.44, 26.99], [-10.14, 4.01, 7.17], [-10.14, 4.18, 8.83], [-10.14, 5.92, 9.04], [-8.3, 3.89, 9.37], [-10.14, 0.0, 11.2], [-8.3, 5.78, 11.5], [-8.3, 7.51, 11.73], [-8.3, 7.67, 13.4], [-10.14, 5.72, 13.99], [-10.14, 5.55, 15.66], [-10.14, 7.72, 15.88], [-8.3, 5.85, 16.19], [-10.14, 5.85, 18.01], [-8.3, 3.98, 18.32], [-8.3, 6.15, 18.54], [-8.3, 5.99, 20.2], [-10.14, 4.04, 20.8], [-10.14, 4.2, 22.45], [-10.2, 5.95, 22.69], [-8.29, 4.0, 22.98], [-10.15, 0.03, 24.84], [-8.32, 5.9, 25.46], [-8.28, 7.64, 25.23], [-8.25, 0.44, 26.9], [-8.84, 4.43, 48.09], [-7.84, 1.94, 48.83], [-8.55, 0.92, 46.46], [-7.56, 6.23, 46.4], [-8.59, 4.79, 44.19], [-7.72, 2.11, 44.19], [-8.58, 0.89, 41.97], [-7.59, 6.19, 41.97], [-8.59, 4.79, 39.75], [-7.72, 2.11, 39.75], [-8.58, 0.89, 37.53], [-7.59, 6.19, 37.53], [-8.59, 4.79, 35.32], [-7.72, 2.11, 35.31], [-8.56, 0.86, 33.1], [-7.58, 6.16, 33.12], [-8.47, 4.72, 30.9], [-7.76, 1.99, 30.82], [-8.48, 0.3, 28.81], [-7.57, 5.68, 28.5], [-1.47, 7.03, 48.09], [-0.46, 4.54, 48.83], [-1.17, 3.53, 46.46], [-0.18, 1.02, 46.4], [-1.21, 7.39, 44.19], [-0.34, 4.71, 44.19], [-1.21, 3.49, 41.97], [-0.21, 0.99, 41.97], [-1.21, 7.39, 39.75], [-0.34, 4.71, 39.75], [-1.21, 3.49, 37.53], [-0.21, 0.99, 37.53], [-1.21, 7.39, 35.32], [-0.34, 4.71, 35.31], [-1.21, 3.47, 33.1], [-0.2, 0.97, 33.08], [-1.22, 7.32, 30.89], [-0.26, 4.68, 30.91], [-1.18, 3.39, 28.76], [-0.11, 0.89, 28.72], [-5.16, 1.83, 48.09], [-4.15, 7.14, 48.83], [-4.86, 6.13, 46.46], [-3.87, 3.63, 46.4], [-4.9, 2.19, 44.19], [-4.03, 7.31, 44.19], [-4.9, 6.09, 41.97], [-3.9, 3.59, 41.97], [-4.9, 2.19, 39.75], [-4.03, 7.31, 39.75], [-4.9, 6.09, 37.53], [-3.9, 3.59, 37.53], [-4.9, 2.19, 35.32], [-4.03, 7.31, 35.31], [-4.9, 6.14, 33.1], [-3.91, 3.65, 33.09], [-4.97, 2.36, 30.82], [-4.0, 7.54, 30.98], [-5.11, 6.51, 28.83], [-3.82, 4.06, 28.82]], "relaxed_positions_A": [[-6.45, 0.11, 7.17], [-6.45, 0.28, 8.83], [-6.46, 2.02, 9.04], [-4.61, 7.79, 9.37], [-6.46, 3.9, 11.2], [-4.61, 1.88, 11.5], [-4.61, 3.61, 11.73], [-4.61, 3.77, 13.4], [-6.45, 1.82, 13.99], [-6.45, 1.65, 15.66], [-6.45, 3.82, 15.88], [-4.61, 1.95, 16.19], [-6.45, 1.95, 18.01], [-4.61, 0.08, 18.32], [-4.61, 2.25, 18.54], [-4.61, 2.08, 20.2], [-6.45, 0.13, 20.8], [-6.42, 0.28, 22.46], [-6.42, 2.04, 22.68], [-4.59, 7.84, 23.1], [-6.46, 3.95, 24.84], [-4.68, 1.89, 25.24], [-4.63, 3.67, 25.26], [-4.55, 3.74, 27.08], [-6.45, 4.01, 7.17], [-6.45, 4.18, 8.83], [-6.46, 5.92, 9.04], [-4.61, 3.89, 9.37], [-6.46, 0.0, 11.2], [-4.61, 5.78, 11.5], [-4.61, 7.51, 11.73], [-4.61, 7.67, 13.4], [-6.45, 5.72, 13.99], [-6.45, 5.55, 15.66], [-6.45, 7.72, 15.88], [-4.61, 5.85, 16.19], [-6.45, 5.85, 18.01], [-4.61, 3.98, 18.32], [-4.61, 6.15, 18.54], [-4.61, 5.99, 20.2], [-6.45, 4.04, 20.8], [-6.46, 4.19, 22.46], [-6.38, 5.95, 22.67], [-4.6, 3.93, 23.13], [-6.42, 7.77, 24.81], [-4.6, 5.81, 25.32], [-4.61, 7.59, 25.4], [-4.64, 7.69, 27.2], [-2.77, 0.11, 7.17], [-2.77, 0.28, 8.83], [-2.77, 2.02, 9.04], [-0.93, 7.79, 9.37], [-2.77, 3.9, 11.2], [-0.93, 1.88, 11.5], [-0.92, 3.61, 11.73], [-0.92, 3.77, 13.4], [-2.77, 1.82, 13.99], [-2.77, 1.65, 15.66], [-2.77, 3.82, 15.88], [-0.92, 1.95, 16.19], [-2.77, 1.95, 18.01], [-0.92, 0.08, 18.32], [-0.92, 2.25, 18.54], [-0.92, 2.08, 20.2], [-2.77, 0.13, 20.8], [-2.78, 0.28, 22.46], [-2.8, 2.04, 22.67], [-0.96, 0.11, 23.1], [-2.77, 3.88, 24.86], [-0.91, 1.98, 25.4], [-0.92, 4.05, 25.31], [-0.79, 4.14, 27.1], [-2.77, 4.01, 7.17], [-2.77, 4.18, 8.83], [-2.77, 5.92, 9.04], [-0.93, 3.89, 9.37], [-2.77, 0.0, 11.2], [-0.93, 5.78, 11.5], [-0.92, 7.51, 11.73], [-0.92, 7.67, 13.4], [-2.77, 5.72, 13.99], [-2.77, 5.55, 15.66], [-2.77, 7.72, 15.88], [-0.92, 5.85, 16.19], [-2.77, 5.85, 18.01], [-0.92, 3.98, 18.32], [-0.92, 6.15, 18.54], [-0.92, 5.99, 20.2], [-2.77, 4.04, 20.8], [-2.76, 4.18, 22.46], [-2.77, 5.94, 22.69], [-0.95, 3.95, 23.08], [-2.8, 0.04, 24.92], [-0.95, 5.88, 25.17], [-0.93, 7.92, 25.3], [-0.75, 7.68, 27.1], [-10.14, 0.11, 7.17], [-10.14, 0.28, 8.83], [-10.14, 2.02, 9.04], [-8.3, 7.79, 9.37], [-10.14, 3.9, 11.2], [-8.3, 1.88, 11.5], [-8.3, 3.61, 11.73], [-8.3, 3.77, 13.4], [-10.14, 1.82, 13.99], [-10.14, 1.65, 15.66], [-10.14, 3.82, 15.88], [-8.3, 1.95, 16.19], [-10.14, 1.95, 18.01], [-8.3, 0.08, 18.32], [-8.3, 2.25, 18.54], [-8.3, 2.08, 20.2], [-10.14, 0.13, 20.8], [-10.15, 0.27, 22.46], [-10.13, 2.04, 22.67], [-8.28, 7.82, 23.04], [-10.14, 3.96, 24.79], [-8.27, 1.98, 24.86], [-8.33, 3.69, 25.32], [-8.43, 3.51, 27.0], [-10.14, 4.01, 7.17], [-10.14, 4.18, 8.83], [-10.14, 5.92, 9.04], [-8.3, 3.89, 9.37], [-10.14, 0.0, 11.2], [-8.3, 5.78, 11.5], [-8.3, 7.51, 11.73], [-8.3, 7.67, 13.4], [-10.14, 5.72, 13.99], [-10.14, 5.55, 15.66], [-10.14, 7.72, 15.88], [-8.3, 5.85, 16.19], [-10.14, 5.85, 18.01], [-8.3, 3.98, 18.32], [-8.3, 6.15, 18.54], [-8.3, 5.99, 20.2], [-10.14, 4.04, 20.8], [-10.14, 4.18, 22.46], [-10.2, 5.95, 22.67], [-8.29, 4.04, 22.98], [-10.14, 0.02, 24.77], [-8.31, 5.92, 25.41], [-8.3, 7.71, 25.22], [-8.29, 0.47, 26.89], [-8.76, 4.56, 48.07], [-7.75, 2.06, 48.81], [-8.46, 1.05, 46.44], [-7.47, 6.35, 46.38], [-8.5, 4.92, 44.17], [-7.63, 2.24, 44.17], [-8.5, 1.02, 41.95], [-7.5, 6.32, 41.95], [-8.5, 4.92, 39.73], [-7.63, 2.24, 39.73], [-8.5, 1.02, 37.51], [-7.5, 6.32, 37.51], [-8.5, 4.92, 35.3], [-7.63, 2.24, 35.29], [-8.47, 0.98, 33.08], [-7.5, 6.28, 33.09], [-8.4, 4.86, 30.86], [-7.72, 2.12, 30.79], [-8.52, 0.4, 28.81], [-7.48, 5.83, 28.46], [-1.38, 7.16, 48.07], [-0.38, 4.67, 48.81], [-1.09, 3.65, 46.44], [-0.1, 1.15, 46.38], [-1.13, 7.52, 44.17], [-0.26, 4.84, 44.17], [-1.12, 3.62, 41.95], [-0.13, 1.12, 41.95], [-1.13, 7.52, 39.73], [-0.26, 4.84, 39.73], [-1.12, 3.62, 37.51], [-0.13, 1.12, 37.51], [-1.13, 7.52, 35.3], [-0.26, 4.84, 35.29], [-1.12, 3.59, 33.09], [-0.11, 1.09, 33.06], [-1.15, 7.43, 30.88], [-0.19, 4.79, 30.89], [-1.19, 3.48, 28.78], [-0.11, 1.0, 28.67], [-5.07, 1.95, 48.07], [-4.07, 7.27, 48.81], [-4.78, 6.25, 46.44], [-3.78, 3.75, 46.38], [-4.82, 2.32, 44.17], [-3.94, 7.44, 44.17], [-4.81, 6.22, 41.95], [-3.82, 3.72, 41.95], [-4.82, 2.32, 39.73], [-3.94, 7.44, 39.73], [-4.81, 6.22, 37.51], [-3.82, 3.72, 37.51], [-4.82, 2.32, 35.3], [-3.94, 7.44, 35.29], [-4.83, 6.26, 33.09], [-3.82, 3.77, 33.06], [-4.93, 2.46, 30.83], [-3.93, 7.65, 30.98], [-5.03, 6.68, 28.79], [-3.8, 4.2, 28.86]], "largest_force_eV_per_A": 0.173}, "notes_on_the_results": {"warnings": ["r²SCAN inverts InGaSb₂'s bands, at least with spin–orbit coupling, so its shifts are those of its p and s levels at Γ, which were told apart once beforehand. Its edges are less sure for that.", "The joined cell has next to no gap in r²SCAN, so the offsets depend on how the states there are filled."]}, "run_times": ["structure search with the learned potential PET-MAD and D3 (204 atoms): 447 s on 16 vCPUs (Intel Xeon).", "r²SCAN+rVV10 potentials and edges of a bulk crystal in our DFT code, 2 runs (4 to 16 atoms): 4 to 6 s each on 16 vCPUs (AMD EPYC).", "HSE06 band edges of a bulk crystal in our DFT code, 2 runs (4 to 16 atoms): 6 to 13 s each on 16 vCPUs (AMD EPYC, Intel Xeon).", "r²SCAN+rVV10 relaxation of a slab in our DFT code, 6 runs (60 to 204 atoms): 49 to 1,908 s each on 16 vCPUs (AMD EPYC).", "r²SCAN+rVV10 single point of a slab in our DFT code, 5 runs (60 to 204 atoms): 26 to 570 s each on 16 vCPUs (AMD EPYC, Intel Xeon)."]}